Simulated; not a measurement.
{"material": "I4/mcm Cr₅B₃(101) on F-43m CdS(110)", "family": "metals on semiconductors and insulators", "design": {"substrate": "CdS F-43m", "film": "Cr5B3", "fit": 1}, "method": "One abrupt interface between two stoichiometric slabs in vacuum, at 0 K, with the film strained to the substrate. Indices are on the axes of each space group's standard setting. Each crystal was relaxed beforehand in r²SCAN+rVV10 in VASP. The learned potential PET-MAD ranked its faces and endings, and with D3 chose the arrangement, and but for magnetic metals and some other magnets set the film's thinning and inner displacements and each slab's far face, which DFT holds as they are. r²SCAN+rVV10 in our DFT code (PAW, 480 eV, dipole correction) relaxed up to 6 Å on each side of the interface, and the same atoms of each slab alone, for up to three pairs of endings. The values are those of the pair with the highest work of separation less the cost of its two cuts, which is the potential's less what the bare slabs gain in DFT. Band edges are those of the unstrained bulk crystals in HSE06, plus any spin–orbit shift from r²SCAN in VASP, lined up by the atoms' potentials in each slab's middle, and followed to the interface along any field there.", "check_against_measurements": {"summary": "The barriers were compared with published measurements on 249 pairs, whatever face was measured and with a pair's two barriers related by its measured gap, and were 0.45 eV off for electrons and 0.53 for holes (root mean square), with the largest misses on wide gaps. Their differences between two substrates under one metal beat predicting none, though for electrons only narrowly without the gaps of over 5 eV, but those between two metals on one substrate didn't: they were 0.44 eV off against 0.38, though 70% of those measured at 0.2 eV or more had the right sign. The works were compared with those of 62 pairs, mostly from liquid drops on ceramics or glass and then raised by 28% (the median by which the solid metals' calculated surface energies exceed their liquids' measured surface tensions), and were 0.76 J/m² too high on average, most of all on nitrides, SiC and diamond, and their differences were worse than predicting none (1.04 against 0.54 J/m²). The dipole is unchecked. Where two metals' barriers were calculated to differ by 0.65 eV or more, the measured difference was typically a third of that, so a ranking of metals is the calculation's, and may not hold in real contacts. The 25 electron barriers that were calculated at 0.6 eV or less, with 1.5 eV or more for holes, were 0.5 eV too low on average. About a fifth of the library was added after this comparison: most of its magnets, ordered alloys and semimetals, every crystal of over 24 atoms, and those with Pr, Nd or a noble gas. Eleven electron barriers with those metals, seven of them Cr's, were then 0.77 eV off, or 0.43 without Cr on BN, which was 2.2 eV too low. Three more were stopped unfinished.", "properties": {"electron barrier": {"bar": "missed, with an error in a change of substrate of 0.63 eV, against a bar of 0.40 and 1.31 for predicting no change", "least_change_taken_as_resolved": "0.65 eV"}, "hole barrier": {"bar": "missed, with an error in a change of substrate of 0.80 eV, against a bar of 0.40 and 1.71 for predicting no change", "least_change_taken_as_resolved": "0.8 eV"}}, "failed": {"a barrier's change between two metals on one substrate": "an error of 0.44 eV, against a bar of 0.40 and 0.38 for predicting no change", "work of separation": "an error in a change of 1.04 J/m², against a bar of 0.45 and 0.54 for predicting no change"}}, "known_limit": "Against measurements of liquid metals on crystals with a gap, this method's works of separation did worse than predicting no change. They are those of ideal, clean faces, and can be many times the measured ones, above all on diamond, SiC and nitrides. Our DFT code often warns that a k-mesh, which is shifted off Γ, lacks the crystal's symmetry. For 107 bulk crystals with that warning, the HSE06 gaps were within 0.1 eV of VASP's. Its effect on the slabs is untested.", "warnings": ["Nothing tests how far the two crystals would react in time, or whether this interface could be grown. Other faces, endings or oxygen contents can give very different values."], "caution": "Some of these results are doubtful; see the notes after them.", "substrate": {"formula": "CdS", "space_group": "F-43m", "lattice_lengths_A": [5.862, 5.862, 5.862], "face": "(110)", "cells_in_the_ending": 1, "outer_planes_before_relaxing": "CdS, CdS at 2.1 Å", "on_the_relaxed_bare_face": "each element's outermost atom lies at a depth of 0.0 Å for S and 0.7 Å for Cd", "hse06_gap_eV": 2.11, "r2scan_rvv10_gap_without_spin_orbit_coupling_eV": 1.5, "spin_orbit_coupling_included": true, "bare_ionisation_energy_eV": 6.69, "bare_electron_affinity_eV": 4.58}, "film": {"formula": "Cr5B3", "space_group": "I4/mcm", "lattice_lengths_A": [5.404, 5.404, 9.836], "face": "(101)", "cells_in_the_ending": 1, "outer_planes_before_relaxing": "Cr, B at 0.3 Å, Cr₃ at 0.9 Å, B at 1.4 Å", "on_the_relaxed_bare_face": "each element's outermost atom lies at a depth of 0.0 Å for Cr and 0.1 Å for B", "note": "The lattice lengths are the unstrained crystal's, and the bare levels the strained film's.", "bare_work_function_eV": 4.52}, "fit": "3 cells of Cr₅B₃(101) on 4 of CdS(110), with [1-3-1] along [1-1-1], in 97.2 Å² and 208 atoms; the film is strained by +4.5% and +2.3% in the plane and −1.2% along its normal", "values": {"electron_barrier_eV": 0.04, "hole_barrier_eV": 2.07, "work_of_separation_J_per_m2": 2.25, "shortest_distance_across_A": 1.92, "interface_dipole_eV": -0.1}, "standard_errors": {"electron_barrier_eV": 0.2, "hole_barrier_eV": 0.2, "interface_dipole_eV": 0.2}, "definitions": {"electron_barrier_eV": "The substrate's conduction edge less the Fermi level.", "hole_barrier_eV": "The Fermi level less the substrate's valence edge.", "work_of_separation_J_per_m2": "The energy to part the interface into two relaxed slabs, with the film still strained.", "shortest_distance_across_A": "The shortest distance between an atom of the substrate and one of the film.", "interface_dipole_eV": "How far joining raises the film's levels against the substrate's, from where a common vacuum level puts them.", "standard_errors": "Rough allowances for tied endings, a field in a slab, charge in r²SCAN's bands or a semimetal's gap on the k-mesh. They aren't statistical, and leave out the method's own error."}, "search": ["the learned potential PET-MAD, with D3's dispersion, relaxed 48 placings of 3 pairs of endings, and has a work of separation of 2.29 J/m² for this one", "CdS ends, before relaxing and in one cell of its face, in CdS, CdS at 2.1 Å", "Cr₅B₃ ends, before relaxing and in one cell of its face, in Cr, B at 0.3 Å, Cr₃ at 0.9 Å, B at 1.4 Å"], "other_endings": ["in the same DFT with Cr₅B₃ ending in B, Cr₃ at 0.6 Å, B at 1.1 Å, Cr at 1.4 Å, which ranks 0.26 J/m² behind: electron barrier −0.01 eV, hole barrier 2.12 eV, dipole +0.23 eV and work of separation 2.03 J/m², with a bare work function of 4.81 eV for Cr₅B₃ and B–S nearest across (its joined cell's furthest atom, of Cd, moved 0.90 Å; less sure, for charge in r²SCAN's own bands and a negative barrier)", "in the same DFT with Cr₅B₃ ending in B, Cr at 0.3 Å, B at 0.6 Å, Cr₃ at 1.2 Å, which ranks 0.28 J/m² behind: electron barrier −0.05 eV, hole barrier 2.16 eV, dipole +0.31 eV and work of separation 1.98 J/m², with a bare work function of 4.84 eV for Cr₅B₃ and B–S nearest across (its joined cell's furthest atom, of S, moved 1.89 Å; less sure, for charge in r²SCAN's own bands, a negative barrier, a rearranged joined cell and the start of a reaction or of mixing)"], "bonding": "shortest distance across 1.92 Å (B–S, the film's atom first); contacts within 1.17 times their covalent radii and 0.7 Å of both atoms' shortest: B–S 1.0 per nm² at 1.92 Å, Cr–S 9.3 per nm² at 2.19–2.53 Å, B–Cd 3.1 per nm² at 2.47–2.59 Å, Cr–Cd 14.4 per nm² at 2.68–2.95 Å", "structure": {"cell_A": [[8.29, 5.862, 0.0], [-8.29, 5.862, 0.0], [0.0, 0.0, 48.0]], "symbols": "Cd S Cd S Cd S Cd S Cd S Cd S Cd S Cd S Cd S Cd S Cd S Cd S Cd S Cd S Cd S Cd S Cd S Cd S Cd S Cd S Cd S Cd S Cd S Cd S Cd S Cd S Cd S Cd S Cd S Cd S Cd S Cd S Cd S Cd S Cd S Cd S Cd S Cd S Cd S Cd S Cd S Cd S Cd S Cd S B Cr B Cr Cr Cr B Cr B Cr B Cr Cr Cr B Cr B Cr B Cr Cr Cr B Cr B Cr B Cr Cr Cr B Cr B Cr B Cr Cr Cr B Cr B Cr B Cr Cr Cr B Cr B Cr B Cr Cr Cr B Cr B Cr B Cr Cr Cr B Cr B Cr B Cr Cr Cr B Cr B Cr B Cr Cr Cr B Cr B Cr B Cr Cr Cr B Cr B Cr B Cr Cr Cr B Cr B Cr B Cr Cr Cr B Cr B Cr B Cr Cr Cr B Cr B Cr B Cr Cr Cr B Cr", "substrate_atoms": 88, "positions_from_the_learned_potential_A": [[-4.14, 6.3, 8.07], [-2.06, 7.45, 7.43], [-2.07, 8.83, 9.52], [4.15, 4.42, 9.69], [-4.14, 5.91, 11.76], [-2.07, 7.37, 11.66], [-2.07, 8.79, 13.77], [4.15, 4.4, 13.77], [-4.15, 5.86, 15.84], [-2.07, 7.33, 15.84], [-2.07, 8.79, 17.91], [4.15, 4.4, 17.91], [-4.15, 5.86, 19.99], [-2.07, 7.33, 19.99], [-2.07, 8.79, 22.06], [4.15, 4.4, 22.06], [-4.25, 5.86, 24.13], [-2.23, 7.39, 24.13], [-2.23, 8.81, 26.25], [4.21, 4.68, 26.31], [-4.91, 4.96, 28.13], [-2.94, 6.81, 27.68], [0.01, 0.44, 8.07], [2.08, 1.59, 7.43], [2.08, 2.96, 9.52], [0.01, 4.42, 9.69], [0.0, 0.05, 11.76], [2.08, 1.51, 11.66], [2.07, 2.93, 13.77], [-0.0, 4.4, 13.77], [0.0, 0.0, 15.84], [2.07, 1.47, 15.84], [2.07, 2.93, 17.91], [-0.0, 4.4, 17.91], [0.0, 0.0, 19.99], [2.07, 1.47, 19.99], [2.07, 2.93, 22.06], [-0.0, 4.4, 22.06], [0.08, 11.67, 24.17], [2.04, 1.57, 24.25], [2.05, 3.37, 26.04], [-0.11, 4.62, 26.11], [0.32, 10.79, 28.59], [2.03, 2.28, 28.39], [0.01, 6.3, 8.07], [2.08, 7.45, 7.43], [2.08, 8.83, 9.52], [0.01, 10.28, 9.69], [0.0, 5.91, 11.76], [2.08, 7.37, 11.66], [2.07, 8.79, 13.77], [-0.0, 10.26, 13.77], [0.0, 5.86, 15.84], [2.07, 7.33, 15.84], [2.07, 8.79, 17.91], [-0.0, 10.26, 17.91], [0.0, 5.86, 19.99], [2.07, 7.33, 19.99], [2.07, 8.79, 22.06], [-0.0, 10.26, 22.06], [-0.19, 5.97, 23.99], [2.02, 7.18, 24.02], [1.83, 8.37, 26.19], [-0.04, 10.09, 26.22], [-0.83, 5.45, 28.41], [1.43, 6.94, 28.45], [4.15, 6.3, 8.07], [-2.06, 1.59, 7.43], [-2.07, 2.96, 9.52], [-4.14, 4.42, 9.69], [4.15, 5.91, 11.76], [-2.07, 1.51, 11.66], [-2.07, 2.93, 13.77], [-4.15, 4.4, 13.77], [4.15, 5.86, 15.84], [-2.07, 1.47, 15.84], [-2.07, 2.93, 17.91], [-4.15, 4.4, 17.91], [4.15, 5.86, 19.99], [-2.07, 1.47, 19.99], [-2.07, 2.93, 22.06], [-4.15, 4.4, 22.06], [4.2, 5.9, 24.07], [-1.99, 1.43, 24.12], [-2.07, 3.06, 26.01], [-4.4, 4.02, 25.91], [4.81, 5.69, 28.54], [-1.4, 2.45, 28.48], [4.74, 6.75, 40.57], [0.92, 5.45, 40.42], [2.75, 9.43, 40.25], [4.0, 5.0, 39.71], [-3.48, 3.25, 39.76], [3.12, 7.37, 39.51], [-1.33, 2.91, 39.34], [5.87, 6.88, 38.87], [2.13, 5.46, 38.6], [0.32, 4.09, 38.2], [4.25, 8.1, 37.92], [-2.45, 3.66, 37.53], [2.12, 7.8, 37.4], [3.95, 5.98, 37.28], [5.53, 7.46, 36.83], [1.16, 5.56, 36.55], [4.87, 4.16, 36.22], [3.93, 8.63, 35.89], [2.76, 6.75, 35.61], [-1.59, 2.35, 35.17], [4.88, 6.43, 35.06], [3.06, 4.66, 34.95], [1.47, 6.12, 34.49], [0.31, 4.24, 34.2], [-3.39, 2.84, 33.91], [3.09, 7.3, 33.58], [4.22, 5.41, 33.27], [5.8, 6.88, 32.85], [2.11, 5.12, 32.66], [-1.61, 3.34, 32.58], [-0.0, 4.76, 32.15], [3.93, 8.78, 31.95], [2.11, 7.36, 31.6], [3.95, 6.01, 31.22], [2.8, 4.11, 30.8], [1.15, 5.53, 30.53], [-0.63, 3.61, 30.4], [-2.56, 1.96, 30.36], [-4.04, 3.48, 29.92], [3.07, 7.62, 29.74], [-6.32, 6.75, 40.57], [6.45, 5.45, 40.42], [-0.01, 3.57, 40.25], [-7.05, 5.0, 39.71], [2.04, 3.25, 39.76], [0.36, 1.51, 39.51], [-4.09, 8.77, 39.34], [-5.18, 6.88, 38.87], [7.66, 5.46, 38.6], [-2.44, 9.95, 38.2], [1.49, 2.24, 37.92], [3.08, 3.66, 37.53], [-0.65, 1.93, 37.4], [-7.11, 5.98, 37.28], [-5.52, 7.46, 36.83], [6.69, 5.56, 36.55], [2.11, 10.02, 36.22], [1.16, 2.77, 35.89], [0.0, 0.89, 35.61], [-4.35, 8.21, 35.17], [-6.17, 6.43, 35.06], [0.29, 10.52, 34.95], [7.0, 6.12, 34.5], [5.84, 4.24, 34.22], [2.12, 2.85, 33.88], [0.32, 1.43, 33.57], [-6.84, 5.41, 33.27], [-5.26, 6.89, 32.85], [-0.66, 10.98, 32.69], [3.91, 3.34, 32.59], [5.51, 4.78, 32.19], [1.18, 2.91, 31.85], [-0.67, 1.51, 31.6], [-7.13, 5.98, 31.21], [0.02, 9.89, 30.88], [6.69, 5.49, 30.64], [4.93, 3.58, 30.48], [-5.25, 7.81, 30.43], [1.5, 3.51, 29.76], [0.32, 1.64, 29.7], [-0.79, 6.75, 40.57], [-4.61, 5.45, 40.42], [-2.77, 9.43, 40.25], [-1.52, 5.0, 39.71], [-0.72, 9.12, 39.76], [-2.41, 7.37, 39.51], [1.44, 8.77, 39.34], [0.35, 6.88, 38.87], [-3.39, 5.46, 38.6], [-5.21, 4.09, 38.2], [-1.28, 8.1, 37.92], [0.31, 9.53, 37.53], [-3.41, 7.8, 37.4], [-1.58, 5.98, 37.28], [0.01, 7.46, 36.83], [-4.36, 5.56, 36.55], [-0.65, 4.16, 36.22], [-1.6, 8.63, 35.89], [-2.76, 6.75, 35.61], [1.18, 8.21, 35.17], [-0.64, 6.43, 35.06], [-2.47, 4.66, 34.95], [-4.06, 6.12, 34.5], [-5.21, 4.24, 34.23], [-0.63, 8.69, 33.91], [-2.44, 7.29, 33.58], [-1.29, 5.41, 33.25], [0.28, 6.88, 32.82], [-3.41, 5.11, 32.71], [1.15, 9.19, 32.61], [-5.55, 4.77, 32.21], [-1.59, 8.77, 31.93], [-3.39, 7.38, 31.59], [-1.57, 6.0, 31.19], [-2.73, 4.1, 30.84], [-4.35, 5.52, 30.7], [2.2, 9.54, 30.44], [0.25, 7.82, 30.35], [-1.31, 9.29, 29.88], [-2.42, 7.55, 29.67]], "relaxed_positions_A": [[-4.14, 6.3, 8.07], [-2.06, 7.45, 7.43], [-2.07, 8.83, 9.52], [4.15, 4.42, 9.69], [-4.14, 5.91, 11.76], [-2.07, 7.37, 11.66], [-2.07, 8.79, 13.77], [4.15, 4.4, 13.77], [-4.15, 5.86, 15.84], [-2.07, 7.33, 15.84], [-2.07, 8.79, 17.91], [4.15, 4.4, 17.91], [-4.15, 5.86, 19.99], [-2.07, 7.33, 19.99], [-2.07, 8.79, 22.06], [4.15, 4.4, 22.06], [-4.25, 5.84, 24.16], [-2.22, 7.36, 24.1], [-2.22, 8.82, 26.21], [4.22, 4.69, 26.34], [-4.97, 5.01, 28.16], [-2.93, 6.81, 27.63], [0.01, 0.44, 8.07], [2.08, 1.59, 7.43], [2.08, 2.96, 9.52], [0.01, 4.42, 9.69], [0.0, 0.05, 11.76], [2.08, 1.51, 11.66], [2.07, 2.93, 13.77], [0.0, 4.4, 13.77], [0.0, 0.0, 15.84], [2.07, 1.47, 15.84], [2.07, 2.93, 17.91], [0.0, 4.4, 17.91], [0.0, 0.0, 19.99], [2.07, 1.47, 19.99], [2.07, 2.93, 22.06], [0.0, 4.4, 22.06], [0.08, 11.66, 24.2], [2.05, 1.56, 24.24], [2.07, 3.35, 26.08], [-0.1, 4.6, 26.1], [0.31, 10.84, 28.57], [2.04, 2.24, 28.41], [0.01, 6.3, 8.07], [2.08, 7.45, 7.43], [2.08, 8.83, 9.52], [0.01, 10.28, 9.69], [0.0, 5.91, 11.76], [2.08, 7.37, 11.66], [2.07, 8.79, 13.77], [0.0, 10.26, 13.77], [0.0, 5.86, 15.84], [2.07, 7.33, 15.84], [2.07, 8.79, 17.91], [0.0, 10.26, 17.91], [0.0, 5.86, 19.99], [2.07, 7.33, 19.99], [2.07, 8.79, 22.06], [0.0, 10.26, 22.06], [-0.16, 5.96, 24.01], [2.04, 7.19, 24.01], [1.86, 8.31, 26.25], [-0.02, 10.04, 26.19], [-0.88, 5.42, 28.45], [1.4, 6.92, 28.46], [4.15, 6.3, 8.07], [-2.06, 1.59, 7.43], [-2.07, 2.96, 9.52], [-4.14, 4.42, 9.69], [4.15, 5.91, 11.76], [-2.07, 1.51, 11.66], [-2.07, 2.93, 13.77], [-4.15, 4.4, 13.77], [4.15, 5.86, 15.84], [-2.07, 1.47, 15.84], [-2.07, 2.93, 17.91], [-4.15, 4.4, 17.91], [4.15, 5.86, 19.99], [-2.07, 1.47, 19.99], [-2.07, 2.93, 22.06], [-4.15, 4.4, 22.06], [4.21, 5.89, 24.1], [-1.98, 1.42, 24.11], [-2.08, 3.04, 26.03], [-4.41, 4.02, 25.93], [4.8, 5.75, 28.59], [-1.42, 2.46, 28.48], [4.74, 6.76, 40.58], [0.93, 5.46, 40.42], [2.76, 9.44, 40.26], [4.01, 5.02, 39.72], [-3.48, 3.27, 39.77], [3.13, 7.39, 39.52], [-1.32, 2.92, 39.35], [5.88, 6.89, 38.87], [2.14, 5.48, 38.6], [0.33, 4.1, 38.21], [4.26, 8.11, 37.93], [-2.44, 3.68, 37.54], [2.12, 7.81, 37.4], [3.95, 6.0, 37.28], [5.54, 7.47, 36.84], [1.17, 5.57, 36.56], [4.88, 4.18, 36.23], [3.93, 8.64, 35.9], [2.77, 6.76, 35.62], [-1.58, 2.36, 35.18], [4.89, 6.44, 35.06], [3.06, 4.67, 34.95], [1.48, 6.13, 34.5], [0.32, 4.28, 34.21], [-3.38, 2.84, 33.92], [3.09, 7.28, 33.59], [4.23, 5.42, 33.27], [5.82, 6.88, 32.87], [2.12, 5.11, 32.66], [-1.6, 3.36, 32.59], [-0.01, 4.78, 32.15], [3.96, 8.78, 31.96], [2.1, 7.38, 31.61], [3.96, 6.03, 31.22], [2.83, 4.13, 30.75], [1.16, 5.5, 30.55], [-0.62, 3.61, 30.4], [-2.57, 1.99, 30.38], [-4.06, 3.48, 29.91], [3.04, 7.62, 29.75], [-6.31, 6.76, 40.58], [6.45, 5.46, 40.42], [-0.0, 3.58, 40.26], [-7.04, 5.02, 39.72], [2.05, 3.27, 39.77], [0.36, 1.53, 39.52], [-4.08, 8.78, 39.35], [-5.17, 6.89, 38.87], [7.67, 5.48, 38.6], [-2.44, 9.96, 38.21], [1.49, 2.25, 37.93], [3.08, 3.68, 37.54], [-0.64, 1.95, 37.4], [-7.1, 6.0, 37.28], [-5.51, 7.47, 36.84], [6.7, 5.57, 36.56], [2.12, 10.04, 36.23], [1.17, 2.78, 35.9], [0.01, 0.9, 35.62], [-4.34, 8.22, 35.18], [-6.16, 6.44, 35.06], [0.3, 10.53, 34.95], [7.01, 6.14, 34.51], [5.84, 4.27, 34.23], [2.12, 2.84, 33.89], [0.32, 1.43, 33.58], [-6.83, 5.42, 33.28], [-5.25, 6.88, 32.87], [-0.64, 10.95, 32.7], [3.93, 3.36, 32.61], [5.51, 4.78, 32.19], [1.2, 2.93, 31.86], [-0.69, 1.49, 31.62], [-7.14, 5.96, 31.22], [0.04, 9.89, 30.84], [6.71, 5.46, 30.65], [4.93, 3.57, 30.48], [-5.26, 7.81, 30.47], [1.51, 3.49, 29.76], [0.29, 1.64, 29.72], [-0.78, 6.76, 40.58], [-4.6, 5.46, 40.42], [-2.77, 9.44, 40.26], [-1.52, 5.02, 39.72], [-0.71, 9.13, 39.77], [-2.4, 7.39, 39.52], [1.44, 8.78, 39.35], [0.35, 6.89, 38.87], [-3.38, 5.48, 38.6], [-5.2, 4.1, 38.21], [-1.27, 8.11, 37.93], [0.32, 9.54, 37.54], [-3.4, 7.81, 37.4], [-1.57, 6.0, 37.28], [0.01, 7.47, 36.84], [-4.36, 5.57, 36.56], [-0.65, 4.18, 36.23], [-1.59, 8.64, 35.9], [-2.76, 6.76, 35.62], [1.18, 8.22, 35.18], [-0.64, 6.44, 35.06], [-2.46, 4.67, 34.95], [-4.05, 6.14, 34.51], [-5.21, 4.27, 34.23], [-0.62, 8.7, 33.91], [-2.43, 7.29, 33.59], [-1.29, 5.42, 33.25], [0.29, 6.88, 32.82], [-3.4, 5.1, 32.72], [1.18, 9.2, 32.63], [-5.54, 4.77, 32.2], [-1.57, 8.77, 31.94], [-3.41, 7.38, 31.6], [-1.6, 6.02, 31.2], [-2.72, 4.11, 30.8], [-4.34, 5.53, 30.72], [2.18, 9.58, 30.41], [0.29, 7.84, 30.38], [-1.3, 9.28, 29.87], [-2.48, 7.54, 29.65]], "largest_force_eV_per_A": 0.047}, "notes_on_the_results": {"warnings": ["The Fermi level has reached r²SCAN's own conduction band, whose carriers hold it back, so the barriers are less sure. The edges are read just behind the relaxed atoms.", "The joined cell has rearranged, moving an atom of S in CdS by 1.2 Å, and another search could end elsewhere.", "The crystals have begun to react or mix, and the values include that. These atoms have lost at least half of their shortest bonds to their own crystal, and are bonded to the other: 1 Cd of CdS (from S to B), 1 S of CdS (from Cd to B) and 1 Cd of CdS (from S to Cr)."]}, "run_times": ["structure search with the learned potential PET-MAD and D3 (208 atoms): 490 s on 16 vCPUs (AMD EPYC).", "r²SCAN+rVV10 potentials and edges of a bulk crystal in our DFT code (2 atoms): 13 s on 16 vCPUs (Intel Xeon).", "HSE06 band edges of a bulk crystal in our DFT code (2 atoms): 7 s on 16 vCPUs (Intel Xeon).", "r²SCAN+rVV10 relaxation of a slab in our DFT code, 7 runs (88 to 208 atoms): 66 to 776 s each on 16 vCPUs (AMD EPYC).", "r²SCAN+rVV10 single point of a slab in our DFT code, 3 runs (208 atoms): 293 to 356 s each on 60 vCPUs (AMD EPYC, Intel Xeon).", "r²SCAN+rVV10 single point of a slab in our DFT code, 4 runs (88 to 120 atoms): 74 to 192 s each on 16 vCPUs (AMD EPYC)."]}